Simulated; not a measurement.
{"material": "CaSi", "structure_type": "CrB type", "space_group": "Cmcm (63)", "method": "Plane-wave PAW DFT, on a perfect, fully ordered crystal. r²SCAN, PBEsol and RPBE each relaxed it at 0 K within its space group, and searched its primitive cell for a lower electronic or magnetic state. Each keeps its own lattice. The main method is r²SCAN, whose lattice and moments any further method takes, with no such search. Spin–orbit coupling is left out unless it's named. The values are thermal means at 295 K over the interpolated bands' Fermi surface, of both spins. ρλ is the resistivity times the mean free path if every state has the same path, and at equal specularity and reflection a lower one usually means that walls and grain boundaries cost less. Its mean is that of the mean conductivity. The ballistic conductance is per area of the named plane. Sheets are counted in the double-zone scheme where the space group sticks bands together. These values have no lab check of their own.", "conventional_cell_by_method": {"r²SCAN": {"a_A": 4.5438, "b_A": 10.6964, "c_A": 3.9006}, "PBEsol": {"a_A": 4.4747, "b_A": 10.6513, "c_A": 3.8618}, "RPBE": {"a_A": 4.5934, "b_A": 10.8702, "c_A": 3.93}}, "primitive_cell_in_r²SCAN": {"vectors_A": [[2.2719, -5.3482, 0.0], [2.2719, 5.3482, 0.0], [0.0, 0.0, 3.9006]], "fractional_sites": [["Ca", 0.1384, 0.8616, 0.75], ["Ca", 0.8616, 0.1384, 0.25], ["Si", 0.4314, 0.5686, 0.75], ["Si", 0.5686, 0.4314, 0.25]]}, "by_method": {"r²SCAN": {"rho_lambda_1e-16_ohm_m2": {"along a": 31.5, "along b": 53.3, "along c": 21.6, "mean": 31.0}, "ballistic_conductance_1e15_S_m2": {"(001)": 0.302, "(100)": 0.229, "(010)": 0.16, "(110)": 0.228, "(101)": 0.279, "(011)": 0.289, "(111)": 0.273, "mean over all planes": 0.242}, "area_of_both_spins_per_A2": 9.86, "mean_speed_1e5_m_s": 4.67, "states_per_eV_and_atom": 0.357}, "PBEsol": {"rho_lambda_1e-16_ohm_m2": {"along a": 25.0, "along b": 40.5, "along c": 17.1, "mean": 24.4}, "ballistic_conductance_1e15_S_m2": {"(001)": 0.381, "(100)": 0.288, "(010)": 0.205, "(110)": 0.29, "(101)": 0.354, "(011)": 0.365, "(111)": 0.346, "mean over all planes": 0.308}, "area_of_both_spins_per_A2": 12.5, "mean_speed_1e5_m_s": 4.49, "states_per_eV_and_atom": 0.463}, "RPBE": {"rho_lambda_1e-16_ohm_m2": {"along a": 27.5, "along b": 46.2, "along c": 19.2, "mean": 27.2}, "ballistic_conductance_1e15_S_m2": {"(001)": 0.341, "(100)": 0.26, "(010)": 0.183, "(110)": 0.261, "(101)": 0.317, "(011)": 0.327, "(111)": 0.31, "mean over all planes": 0.275}, "area_of_both_spins_per_A2": 11.2, "mean_speed_1e5_m_s": 4.53, "states_per_eV_and_atom": 0.431}, "r²SCAN with spin–orbit coupling": {"rho_lambda_1e-16_ohm_m2": {"along a": 31.5, "along b": 53.4, "along c": 21.7, "mean": 31.0}, "ballistic_conductance_1e15_S_m2": {"(001)": 0.302, "(100)": 0.229, "(010)": 0.16, "(110)": 0.228, "(101)": 0.279, "(011)": 0.289, "(111)": 0.272, "mean over all planes": 0.242}, "area_of_both_spins_per_A2": 9.85, "mean_speed_1e5_m_s": 4.67, "states_per_eV_and_atom": 0.357}, "LAK": {"rho_lambda_1e-16_ohm_m2": {"along a": 34.5, "along b": 62.0, "along c": 25.4, "mean": 35.5}, "ballistic_conductance_1e15_S_m2": {"(001)": 0.26, "(100)": 0.207, "(010)": 0.14, "(110)": 0.204, "(101)": 0.244, "(011)": 0.249, "(111)": 0.238, "mean over all planes": 0.211}, "area_of_both_spins_per_A2": 8.62, "mean_speed_1e5_m_s": 4.61, "states_per_eV_and_atom": 0.316}, "TASK": {"rho_lambda_1e-16_ohm_m2": {"along a": 41.2, "along b": 69.7, "along c": 25.6, "mean": 38.6}, "ballistic_conductance_1e15_S_m2": {"(001)": 0.251, "(100)": 0.179, "(010)": 0.127, "(110)": 0.177, "(101)": 0.226, "(011)": 0.239, "(111)": 0.221, "mean over all planes": 0.194}, "area_of_both_spins_per_A2": 7.91, "mean_speed_1e5_m_s": 5.0, "states_per_eV_and_atom": 0.272}, "HSE06": {"rho_lambda_1e-16_ohm_m2": {"along a": 32.1, "along b": 55.5, "along c": 23.8, "mean": 32.9}, "ballistic_conductance_1e15_S_m2": {"(001)": 0.278, "(100)": 0.222, "(010)": 0.155, "(110)": 0.221, "(101)": 0.262, "(011)": 0.267, "(111)": 0.256, "mean over all planes": 0.228}, "area_of_both_spins_per_A2": 9.3, "mean_speed_1e5_m_s": 5.35, "states_per_eV_and_atom": 0.29}}, "mean_rho_lambda": {"range_across_methods_as_percent_of_their_mean": 45.0, "over_copper's_in_the_same_functional": {"r²SCAN": 4.72, "PBEsol": 3.74, "RPBE": 3.94, "r²SCAN with spin–orbit coupling": 4.72, "LAK": 5.38, "TASK": 5.88, "HSE06": 4.99}}, "sheets_in_r²SCAN_at_0_K_with_at_least_1_percent_of_the_area": [{"copies": 1, "form": "open", "percent_of_the_area": 55.0, "mean_speed_1e5_m_s": 5.19}, {"copies": 2, "form": "closed, around electrons", "percent_of_the_area": 45.0, "mean_speed_1e5_m_s": 4.06}], "percent_of_the_projected_states_within_0.1_eV_of_the_Fermi_level_in_r²SCAN": {"Ca s": 12, "Ca p": 6, "Ca d": 36, "Si s": 6, "Si p": 38, "Si d": 3}, "run_times": ["r²SCAN relaxation of the crystal, with a search for lower electronic states, in the DFT code (4 atoms): 98 s on 16 vCPUs (AMD EPYC).", "PBEsol relaxation of the crystal, with a search for lower electronic states, in the DFT code (4 atoms): 49 s on 32 vCPUs (AMD EPYC).", "RPBE relaxation of the crystal, with a search for lower electronic states, in the DFT code (4 atoms): 60 s on 32 vCPUs (AMD EPYC).", "r²SCAN Fermi surface, in the DFT code (4 atoms): 20 s on 16 vCPUs (AMD EPYC).", "PBEsol Fermi surface, in the DFT code (4 atoms): 15 s on 16 vCPUs (AMD EPYC).", "RPBE Fermi surface, in the DFT code (4 atoms): 10 s on 16 vCPUs (AMD EPYC).", "r²SCAN with spin–orbit coupling Fermi surface, in the DFT code (4 atoms): 34 s on 16 vCPUs (AMD EPYC).", "LAK Fermi surface, in the DFT code (4 atoms): 26 s on 16 vCPUs (AMD EPYC).", "TASK Fermi surface, in the DFT code (4 atoms): 25 s on 16 vCPUs (AMD EPYC).", "HSE06 Fermi surface, in the DFT code (4 atoms): 24 s on 16 vCPUs (AMD EPYC)."]}